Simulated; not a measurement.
{"subject": "How a conductor's surface scatters electrons", "conductor": "MoSi2 (C11b)", "axes_of_its_indices_A_and_degrees": [3.202, 3.202, 7.818, 90.0, 90.0, 90.0], "face": "MoSi2(110)", "its_state": "a thin quenched layer of TiN", "cell's_area_A2": 141.6, "method": "Reflections of Bloch states by plane-wave PAW DFT, on structures relaxed in r²SCAN.", "no_result": {"r²SCAN": "The cell is too narrow for this Fermi surface, as uniform scattering among the states that it can join would lose only 0.42 of the drift.", "PBEsol": "The cell is too narrow for this Fermi surface, as uniform scattering among the states that it can join would lose only 0.47 of the drift.", "LAK": "The cell is too narrow for this Fermi surface, as uniform scattering among the states that it can join would lose only 0.39 of the drift."}, "our_tests": "Wider cells didn't settle this. In r²SCAN, in six cells of MoSi2(110) with 1.5 to 3.1 times the usual area, uniform scattering would still lose only 0.46 to 0.76 of the drift. One adsorbed O's cross-section scattered between 23 and 51 Å² in them, each with a mesh's error of 16 to 31%, against 9 Å² in the usual cell.", "run_times": ["r²SCAN relaxation of a face in the DFT code, 3 runs (120 to 182 atoms): 10 to 17 s each on one H200.", "r²SCAN Fermi surface of the perfect crystal (3 atoms): 7 s on 16 vCPUs (AMD EPYC).", "PBEsol Fermi surface of the perfect crystal (3 atoms): 6 s on 16 vCPUs (AMD EPYC).", "anneals by molecular dynamics, and relaxations with a learned potential, and not DFT, 2 runs (182 atoms): 151 to 371 s each on one shared H100.", "r²SCAN reflections at a slab's faces in the DFT code, 2 runs (264 to 388 atoms): 516 to 677 s each on one H200.", "PBEsol reflections at a slab's faces in the DFT code, 2 runs (264 to 388 atoms): 513 to 701 s each on one H200.", "LAK Fermi surface of the perfect crystal (3 atoms): 10 s on 16 vCPUs (AMD EPYC).", "LAK reflections at a slab's faces in the DFT code, 2 runs (264 to 388 atoms): 537 to 717 s each on one H200."]}